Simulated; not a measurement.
{"series": "Pairs of an interstitial H with a defect on a site of Al in α-Al2O3, at the charge -1", "what_changes": "the partner", "about": "These values are gathered from the members' own records, and the series may have further members that aren't given here. A pair of members is compared in the methods that have both. The methods disagree on it if two put it in opposite orders, each by more than any stated margin, and it's otherwise too close to tell if one is within that margin. Signs are counted likewise. A percentage is null where the mean size is within the margin. Agreement between methods doesn't show that they're right.", "quantities": [{"quantity": "the relaxation volume with the Fermi level tied to the valence band's edge, in Å³", "methods_and_checks": ["Plane-wave PAW DFT, from supercells' stresses, with each method on its own lattice. Against measurements, and as a share of their mean size, HSE06 missed the volumes of 12 dopants in Si, Ge, GaAs and diamond by 20% on average, the pressure shifts of 16 levels in Si, Ge, GaAs and InP by 19%, and the traceless dipoles of 6 defects in Si and diamond by 26%, with every clear sign right. Most of those levels' shifts are largely the band's own. No other host was checked, and so no oxide or nitride."], "members": [{"member": "Ga on a site of Al", "HSE06": 7.9, "DD-r²SCAN": 7.6, "r²SCAN": 7.9}, {"member": "Ge on a site of Al", "HSE06": 12.3, "DD-r²SCAN": 12.1, "r²SCAN": 12.4}, {"member": "Hf on a site of Al", "HSE06": 15.1, "DD-r²SCAN": 15.1, "r²SCAN": 15.1}, {"member": "La on a site of Al", "HSE06": 23.6, "DD-r²SCAN": 23.5, "r²SCAN": 23.9}, {"member": "Si on a site of Al", "HSE06": 10.0, "DD-r²SCAN": 9.9, "r²SCAN": 10.1}, {"member": "Y on a site of Al", "HSE06": 18.2, "DD-r²SCAN": 18.2, "r²SCAN": 18.4}, {"member": "Zr on a site of Al", "HSE06": 15.7, "DD-r²SCAN": 15.8, "r²SCAN": 16.0}, {"member": "a vacancy of Al", "HSE06": 3.8, "DD-r²SCAN": 3.6, "HSEsol": 3.3}], "agreement": {"margin": 0.7, "all methods": {"on_each_member's_sign": {"agree": 8, "disagree": 0}, "on_each_pair's_order": {"agree": 27, "disagree": 0, "too_close_to_tell": 1}}, "DD-r²SCAN against HSE06": {"on_each_member's_sign": {"agree": 8, "disagree": 0}, "on_each_pair's_order": {"agree": 27, "disagree": 0, "too_close_to_tell": 1}, "mean_difference": -0.1, "mean_absolute_difference_as_percent_of_the_mean_size": 0.9, "mean_absolute_difference_in_changes_between_members_as_percent_of_their_mean_size": 2.1}, "r²SCAN against HSE06": {"on_each_member's_sign": {"agree": 7, "disagree": 0}, "on_each_pair's_order": {"agree": 20, "disagree": 0, "too_close_to_tell": 1}, "mean_difference": 0.143, "mean_absolute_difference_as_percent_of_the_mean_size": 1.0, "mean_absolute_difference_in_changes_between_members_as_percent_of_their_mean_size": 2.4}}}]}